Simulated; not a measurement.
{"series": "The slip by 1/6[1 1 -2] on (1 1 1), in the glide set in zinc-blende InP, by biaxial strain", "what_changes": "the biaxial strain", "about": "These values are gathered from the members' own records, and the series may have further members that aren't given here. A pair of members is compared in the methods that have both. The methods disagree on it if two put it in opposite orders, each by more than any stated margin, and it's otherwise too close to tell if one is within that margin. Signs are counted likewise. A percentage is null where the mean size is within the margin. Agreement between methods doesn't show that they're right.", "quantities": [{"quantity": "the highest energy on the straight path, in mJ/m²", "methods_and_checks": [{"for": ["−2% of biaxial strain", "+2% of biaxial strain"], "about": "r²SCAN relaxed a member in the DFT code, with plane waves and PAW, and any other functional is a single point on that structure, scaled to its own volume but for HSE06 and TASK. The strain lies in the fault's plane, and the crystal is free along the normal. The energy of slip hasn't been checked against measurements. The effect of strain or of carriers hasn't been checked against measurements."}, {"for": ["none"], "about": "r²SCAN relaxed a member in the DFT code, with plane waves and PAW, and any other functional is a single point on that structure, scaled to its own volume but for HSE06 and TASK. The energy of slip hasn't been checked against measurements."}], "members": [{"member": "−2% of biaxial strain", "r2SCAN": 1184.0, "HSE06": 1194.0, "PBEsol": 1177.0, "LDA": 1239.0}, {"member": "none", "r2SCAN": 1105.0, "HSE06": 1111.0, "PBEsol": 1105.0, "LDA": 1166.0}, {"member": "+2% of biaxial strain", "r2SCAN": 1020.0, "HSE06": 1022.0, "PBEsol": 1025.0, "LDA": 1085.0}], "agreement": {"margin": 5.0, "all methods": {"on_each_member's_sign": {"agree": 3, "disagree": 0}, "on_each_pair's_order": {"agree": 3, "disagree": 0}}, "HSE06 against r2SCAN": {"on_each_member's_sign": {"agree": 3, "disagree": 0}, "on_each_pair's_order": {"agree": 3, "disagree": 0}, "mean_difference": 6.0, "mean_absolute_difference_as_percent_of_the_mean_size": 0.5, "mean_absolute_difference_in_changes_between_members_as_percent_of_their_mean_size": 4.9}, "PBEsol against r2SCAN": {"on_each_member's_sign": {"agree": 3, "disagree": 0}, "on_each_pair's_order": {"agree": 3, "disagree": 0}, "mean_difference": -0.667, "mean_absolute_difference_as_percent_of_the_mean_size": 0.4, "mean_absolute_difference_in_changes_between_members_as_percent_of_their_mean_size": 7.3}, "LDA against r2SCAN": {"on_each_member's_sign": {"agree": 3, "disagree": 0}, "on_each_pair's_order": {"agree": 3, "disagree": 0}, "mean_difference": 60.3, "mean_absolute_difference_as_percent_of_the_mean_size": 5.5, "mean_absolute_difference_in_changes_between_members_as_percent_of_their_mean_size": 6.1}}}]}